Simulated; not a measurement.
{"property": "how strain changes a point defect's energies", "host": "wurtzite AlN", "formula": "AlN", "defect": "Ag on a site of Al", "symbol": "Ag_Al", "method": "Plane-wave PAW DFT, in a supercell of 300 sites with one k-point at Γ, Gaussian smearing of 0.01 eV and no symmetry, at 0 K and without vibrations, dispersion or spin–orbit coupling. Each charge starts from its own lowest site, structure and spin, which a search of many sites, rebonded shapes and random moves had found in r²SCAN and HSE06, without strain. HSE06 relaxed the atoms to 0.005 eV/Å without strain, and to 0.01 at each strain of the series. DD-r²SCAN and r²SCAN each moved the atoms again, without strain. Each method has its own lattice and elastic constants, and its cutoff's middle is 510 eV in HSE06, 570 eV in DD-r²SCAN and 570 eV in r²SCAN. DD-r²SCAN is a dielectric-dependent global hybrid on r²SCAN, whose 23.6% of exact exchange is the inverse of r²SCAN's optical permittivity. G₀W₀ gives only the slope of the host's gap, on r²SCAN's orbitals and lattice and among 6×6×2 k-points, and warned that its gap or screening isn't converged. Each relaxed cell was searched for lower electronic states, with an open shell's net spin held. A strained one starts from the unstrained structure and magnetic order, so another form may come lower under strain. Dipoles come from the stress less the perfect supercell's, averaged over the defect's own symmetry. Charged formation energies have Kumagai and Oba's correction, with r²SCAN's static permittivity and its slope in the strain. Their dipoles take the band edge's own slope, in place of the program's estimated offset.", "known_error": "Against measurements, and as a share of their mean size, HSE06 missed the volumes of 12 dopants in Si, Ge, GaAs and diamond by 20% on average, the pressure shifts of 16 levels in Si, Ge, GaAs and InP by 19%, and the traceless dipoles of 6 defects in Si and diamond by 26%, with every clear sign right. Most of those levels' shifts are largely the band's own. No other host was checked, and so no oxide or nitride.", "definitions": "Strain and stress are positive in tension. The conventional cell's a lies along x and its b in the plane of x and y, and tensors are listed as xx, yy, zz, yz, xz and xy. The elastic dipole is minus the formation energy's slope in the strain, with the atoms' chemical potentials fixed. The relaxation volume is that energy's slope in the pressure, where 1 Å³ is 6.24 meV/GPa. It's the crystal's change of volume at a fixed number of sites. An atom's listed neighbours are only its nearest, and may leave out bonds that are over about a tenth longer. A charged defect's values depend on where its electrons go, and have the Fermi level tied to the valence band's top unless they name the conduction band. Where a strain splits either edge, dipoles and slopes take its mean, while the series takes the highest valence state and the lowest conduction one. Under biaxial strain the crystal is a film on the named plane with a free face, and under uniaxial stress a bar along the named direction with free sides, both by linear elasticity. Slopes are for the printed orientation under each equivalent plane or direction. The series takes at each sign the one that lowers the energy most, as if the defect could turn. Each charge is oriented and turned by itself, so the difference of two charges' printed slopes needn't be a level's. The values hold only for the printed form and its copies under the host's symmetry. Any form on an unlike site or along an unlike bond (basal instead of along c, or the reverse) wasn't strained, though it can lie close in energy and have slopes of the other sign.", "notes": ["By the search it can also take the charge +1, at which it wasn't strained.", "At a biaxial strain of -2% in HSE06, the charge 0 may have changed its form, as an atom moved 0.21 Å, its spin moved and its energy is 50 meV lower than the stresses account for."], "host_crystal": {"space_group": "P6_3mc", "a_b_c_Å": {"HSE06": [3.105, 3.105, 4.968], "DD-r²SCAN": [3.094, 3.094, 4.951], "r²SCAN": [3.107, 3.107, 4.979]}, "volume_per_atom_Å3": {"HSE06": 10.37, "DD-r²SCAN": 10.26, "r²SCAN": 10.41}, "bulk_modulus_GPa": {"HSE06": 212, "DD-r²SCAN": 220, "r²SCAN": 210}, "elastic_constants_in_HSE06_GPa": {"C11": 406, "C12": 140, "C13": 110, "C33": 381, "C44": 123, "C66": 133}, "band_gap_eV": {"HSE06": 5.62, "DD-r²SCAN": 6.79, "r²SCAN": 4.91}, "gap_under_pressure_meV_per_GPa": {"HSE06": 43.7, "DD-r²SCAN": 43.8, "r²SCAN": 42.1, "G₀W₀": 47.5}, "dipole_to_add_per_unit_charge_for_the_conduction_band_in_HSE06_eV": [12.2, 12.2, 4.4, 0.0, 0.0, 0.0]}, "states": [{"charge": 0, "net_spin_μB": 2, "structure_in_HSE06": {"point_group_within_0.04_Å": "1", "in_words": "One Ag has 4 N at 2.12 to 2.16 Å, and lies on a site of Al, which in the perfect crystal has 4 neighbours at a mean 1.89 Å. The largest moments, in μB, are 0.50 on Ag, 0.40 on N, 0.36 on N and 0.22 on N.", "nearest_atoms_Å": ["Ag 0.00 0.00 0.00", "N 1.70 -1.11 -0.60", "N -0.08 2.03 -0.61", "N -0.05 -0.06 2.16", "N -1.78 -1.06 -0.60"]}, "Bader_charges_and_volumes_in_HSE06": "Ag +0.66 e and 15.4 Å³; the perfect host's Al +2.48 e and 3.7 Å³; the perfect host's N -2.48 e and 17.0 Å³", "elastic_dipole_eV": {"HSE06": [10.2, 14.8, 9.8, -0.1, 0.2, -2.2], "DD-r²SCAN": [10.2, 15.6, 10.6, -0.7, 0.0, 0.0], "r²SCAN": [10.9, 14.1, 9.8, 0.1, 0.2, -2.8]}, "relaxation_volume_Å3": {"HSE06": 8.7, "DD-r²SCAN": 8.8, "r²SCAN": 8.8}, "slopes_of_the_formation_energy": {"meV_per_%_of_biaxial_strain": {"(0 0 1)": {"HSE06": -194, "DD-r²SCAN": -198, "r²SCAN": -197}}, "meV_per_%_of_strain_under_uniaxial_stress": {"[1 0 0]": {"HSE06": -39, "DD-r²SCAN": -36, "r²SCAN": -49}, "[1 1 0]": {"HSE06": -59, "DD-r²SCAN": -88, "r²SCAN": -49}, "[0 1 0]": {"HSE06": -108, "DD-r²SCAN": -88, "r²SCAN": -112}}}}, {"charge": -1, "net_spin_μB": 1, "structure_in_HSE06": {"point_group_within_0.04_Å": "3m", "in_words": "One Ag has 4 N at 2.14 to 2.18 Å, and lies on a site of Al, which in the perfect crystal has 4 neighbours at a mean 1.89 Å. The largest moments, in μB, are 0.33 on Ag and 0.31 on N.", "nearest_atoms_Å": ["Ag 0.00 0.00 0.00", "N 0.00 0.00 2.14", "N 1.80 -1.04 -0.65", "N -1.80 -1.04 -0.65", "N 0.00 2.08 -0.65"]}, "Bader_charges_and_volumes_in_HSE06": "Ag +0.56 e and 15.8 Å³", "elastic_dipole_eV": {"HSE06": [18.1, 18.1, 3.8, 0.0, 0.0, 0.0], "DD-r²SCAN": [18.8, 18.8, 4.2, 0.0, 0.0, 0.0], "r²SCAN": [18.1, 18.1, 3.7, 0.0, 0.0, 0.0]}, "relaxation_volume_Å3": {"HSE06": 9.6, "DD-r²SCAN": 9.7, "r²SCAN": 9.7}, "relaxation_volume_with_the_Fermi_level_at_the_conduction_band_Å3": {"HSE06": 2.6, "DD-r²SCAN": 2.7, "r²SCAN": 2.9}, "slopes_of_the_formation_energy": {"meV_per_%_of_biaxial_strain": {"(0 0 1)": {"HSE06": -340, "DD-r²SCAN": -353, "r²SCAN": -341}}, "meV_per_%_of_strain_under_uniaxial_stress": {"[1 0 0], [1 1 0], [0 1 0]": {"HSE06": -121, "DD-r²SCAN": -126, "r²SCAN": -122}}}}, {"charge": -2, "net_spin_μB": 0, "structure_in_HSE06": {"point_group_within_0.1_Å": "3m", "in_words": "One Ag has 4 N at 2.24 Å, and lies on a site of Al, which in the perfect crystal has 4 neighbours at a mean 1.89 Å. The host's other largest moves are N by 0.46 Å, N by 0.31 Å, N by 0.31 Å and N by 0.31 Å.", "nearest_atoms_Å": ["Ag 0.00 0.00 0.00", "N 0.00 0.00 2.24", "N 1.80 -1.04 -0.81", "N -1.80 -1.04 -0.81", "N 0.00 2.08 -0.81"]}, "Bader_charges_and_volumes_in_HSE06": "Ag +0.34 e and 16.8 Å³", "elastic_dipole_eV": {"HSE06": [22.4, 22.4, 2.9, 0.0, 0.0, 0.0], "DD-r²SCAN": [23.3, 23.3, 3.2, 0.0, 0.0, 0.0], "r²SCAN": [22.0, 22.0, 2.6, 0.0, 0.0, 0.0]}, "relaxation_volume_Å3": {"HSE06": 11.4, "DD-r²SCAN": 11.4, "r²SCAN": 11.2}, "relaxation_volume_with_the_Fermi_level_at_the_conduction_band_Å3": {"HSE06": -2.6, "DD-r²SCAN": -2.6, "r²SCAN": -2.3}, "slopes_of_the_formation_energy": {"meV_per_%_of_biaxial_strain": {"(0 0 1)": {"HSE06": -431, "DD-r²SCAN": -447, "r²SCAN": -426}}, "meV_per_%_of_strain_under_uniaxial_stress": {"[1 0 0], [1 1 0], [0 1 0]": {"HSE06": -153, "DD-r²SCAN": -159, "r²SCAN": -152}}}}], "levels": [{"transition": "(0/-1)", "above_the_valence_band_eV": {"HSE06": 1.72, "DD-r²SCAN": 2.22, "r²SCAN": 1.35}, "growth_of_its_distance_from_the_valence_band_meV_per_GPa": {"HSE06": 6, "DD-r²SCAN": 6, "r²SCAN": 6}, "growth_of_its_distance_from_the_conduction_band_meV_per_GPa": {"HSE06": 38, "DD-r²SCAN": 38, "r²SCAN": 37}}, {"transition": "(-1/-2)", "above_the_valence_band_eV": {"HSE06": 2.46, "DD-r²SCAN": 2.96, "r²SCAN": 2.08}, "growth_of_its_distance_from_the_valence_band_meV_per_GPa": {"HSE06": 11, "DD-r²SCAN": 11, "r²SCAN": 10}, "growth_of_its_distance_from_the_conduction_band_meV_per_GPa": {"HSE06": 33, "DD-r²SCAN": 33, "r²SCAN": 32}}], "agreement_of_the_methods": "Each of the defect's volumes and slopes has 3 methods. Of the 17 that aren't close to zero, they agree on every sign, and their range is a median 5% of the largest size. They agree on the order of the charges' volumes.", "series_in_HSE06": {"hydrostatic_pressure": {"volume_change_%": [-1.5, 0.0, 1.5], "pressure_GPa": [3.27, 0.0, -3.08], "band_gap_eV": [5.761, 5.623, 5.485], "charge_0": {"change_in_formation_energy_meV": [174, 0, -171], "mean_distance_from_Ag_to_its_4_nearest_N_Å": [2.127, 2.139, 2.152]}, "charge_-1": {"change_in_formation_energy_meV": [192, 0, -188], "mean_distance_from_Ag_to_its_4_nearest_N_Å": [2.159, 2.171, 2.183]}, "charge_-2": {"change_in_formation_energy_meV": [222, 0, -222], "mean_distance_from_Ag_to_its_4_nearest_N_Å": [2.225, 2.237, 2.249]}, "(0/-1)_above_the_valence_band_eV": [1.738, 1.721, 1.703], "(-1/-2)_above_the_valence_band_eV": [2.488, 2.458, 2.424]}, "biaxial_strain_on_(0 0 1)": {"strain_%": [-2.0, -1.0, 0.0, 1.0, 2.0], "stress_GPa": [-10.51, -5.05, 0.0, 4.65, 8.92], "volume_change_per_unit_strain": 1.42, "band_gap_eV": [6.014, 5.84, 5.623, 5.405, 5.189], "rise_of_the_valence_top_beyond_its_mean_slope_meV": [28, -2, 0, -4, -15], "charge_0": {"change_in_formation_energy_meV": [250, 184, 0, -197, -396], "mean_distance_from_Ag_to_its_4_nearest_N_Å": [2.118, 2.127, 2.139, 2.153, 2.168]}, "charge_-1": {"change_in_formation_energy_meV": [638, 340, 0, -338, -673], "mean_distance_from_Ag_to_its_4_nearest_N_Å": [2.147, 2.158, 2.171, 2.184, 2.197]}, "charge_-2": {"change_in_formation_energy_meV": [773, 428, 0, -431, -860], "mean_distance_from_Ag_to_its_4_nearest_N_Å": [2.209, 2.222, 2.237, 2.253, 2.268]}, "(0/-1)_above_the_valence_band_eV": [2.109, 1.876, 1.721, 1.579, 1.445], "(-1/-2)_above_the_valence_band_eV": [2.592, 2.546, 2.458, 2.365, 2.27]}, "uniaxial_stress_along_[1 0 0]_unless_another_is_named": {"strain_%": [-1.0, 0.0, 1.0], "stress_GPa": [-3.53, 0.0, 3.35], "volume_change_per_unit_strain": 0.51, "band_gap_eV": [5.698, 5.623, 5.544], "charge_0": {"direction": ["[1 0 0]", null, "[0 1 0]"], "change_in_formation_energy_meV": [29, 0, -114], "mean_distance_from_Ag_to_its_4_nearest_N_Å": [2.134, 2.139, 2.144]}, "charge_-1": {"change_in_formation_energy_meV": [117, 0, -124], "mean_distance_from_Ag_to_its_4_nearest_N_Å": [2.166, 2.171, 2.175]}, "charge_-2": {"change_in_formation_energy_meV": [149, 0, -156], "mean_distance_from_Ag_to_its_4_nearest_N_Å": [2.232, 2.237, 2.243]}, "(0/-1)_above_the_valence_band_eV": [1.809, 1.721, 1.711], "(-1/-2)_above_the_valence_band_eV": [2.49, 2.458, 2.425]}}, "run_times": ["HSE06 relaxation and search for lower states of the perfect supercell, in the DFT code (300 atoms): 30 s on one H100.", "HSE06 relaxation and search for lower states, in the DFT code, 4 runs (300 atoms): 31 to 49 s each on one H200.", "HSE06 relaxations and searches for lower states under strain of the perfect supercell, in the DFT code, 4 runs (300 atoms): 50 to 97 s each on one H200.", "HSE06 relaxations and searches for lower states under strain, in the DFT code, 3 runs (300 atoms): 204 to 274 s each on one H200.", "DD-r²SCAN relaxation and search for lower states of the perfect supercell, in the DFT code (300 atoms): 43 s on one H200.", "DD-r²SCAN relaxation and search for lower states, in the DFT code, 3 runs (300 atoms): 45 to 119 s each on one H200.", "r²SCAN relaxation and search for lower states of the perfect supercell, in the DFT code (300 atoms): 66 s on 16 vCPUs (AMD EPYC).", "r²SCAN relaxation and search for lower states, in the DFT code, 3 runs (300 atoms): 199 to 308 s each on 16 vCPUs (AMD EPYC, Intel Xeon)."]}